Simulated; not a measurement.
{"material": "Fm-3m Pt(111) on Pnnm In₄Se₃(010)", "family": "metals on semiconductors and insulators", "design": {"substrate": "In4Se3", "film": "Pt", "fit": 1}, "method": "One abrupt interface between two stoichiometric slabs in vacuum, at 0 K, with the film strained to the substrate. Indices are on the axes of each space group's standard setting. Each crystal was relaxed beforehand in r²SCAN+rVV10 in VASP. The learned potential PET-MAD ranked its faces and endings, and with D3 chose the arrangement, and but for magnetic metals and some other magnets set the film's thinning and inner displacements and each slab's far face, which DFT holds as they are. r²SCAN+rVV10 in our DFT code (PAW, 480 eV, dipole correction) relaxed up to 6 Å on each side of the interface, and the same atoms of each slab alone, for up to three pairs of endings. The values are those of the pair with the highest work of separation less the cost of its two cuts, which is the potential's less what the bare slabs gain in DFT. Band edges are those of the unstrained bulk crystals in HSE06, plus any spin–orbit shift from r²SCAN in VASP, lined up by the atoms' potentials in each slab's middle, and followed to the interface along any field there.", "check_against_measurements": {"summary": "The barriers were compared with published measurements on 249 pairs, whatever face was measured and with a pair's two barriers related by its measured gap, and were 0.45 eV off for electrons and 0.53 for holes (root mean square), with the largest misses on wide gaps. Their differences between two substrates under one metal beat predicting none, though for electrons only narrowly without the gaps of over 5 eV, but those between two metals on one substrate didn't: they were 0.44 eV off against 0.38, though 70% of those measured at 0.2 eV or more had the right sign. The works were compared with those of 62 pairs, mostly from liquid drops on ceramics or glass and then raised by 28% (the median by which the solid metals' calculated surface energies exceed their liquids' measured surface tensions), and were 0.76 J/m² too high on average, most of all on nitrides, SiC and diamond, and their differences were worse than predicting none (1.04 against 0.54 J/m²). The dipole is unchecked. Where two metals' barriers were calculated to differ by 0.65 eV or more, the measured difference was typically a third of that, so a ranking of metals is the calculation's, and may not hold in real contacts. The 25 electron barriers that were calculated at 0.6 eV or less, with 1.5 eV or more for holes, were 0.5 eV too low on average. About a fifth of the library was added after this comparison: most of its magnets, ordered alloys and semimetals, every crystal of over 24 atoms, and those with Pr, Nd or a noble gas. Eleven electron barriers with those metals, seven of them Cr's, were then 0.77 eV off, or 0.43 without Cr on BN, which was 2.2 eV too low. Three more were stopped unfinished.", "properties": {"electron barrier": {"bar": "missed, with an error in a change of substrate of 0.63 eV, against a bar of 0.40 and 1.31 for predicting no change", "least_change_taken_as_resolved": "0.65 eV"}, "hole barrier": {"bar": "missed, with an error in a change of substrate of 0.80 eV, against a bar of 0.40 and 1.71 for predicting no change", "least_change_taken_as_resolved": "0.8 eV"}}, "failed": {"a barrier's change between two metals on one substrate": "an error of 0.44 eV, against a bar of 0.40 and 0.38 for predicting no change", "work of separation": "an error in a change of 1.04 J/m², against a bar of 0.45 and 0.54 for predicting no change"}}, "known_limit": "Against measurements of liquid metals on crystals with a gap, this method's works of separation did worse than predicting no change. They are those of ideal, clean faces, and can be many times the measured ones, above all on diamond, SiC and nitrides.", "warnings": ["Only those faces of In₄Se₃ that have small cells were tried, so it may have one of lower energy.", "Nothing tests how far the two crystals would react in time, or whether this interface could be grown. Other faces, endings or oxygen contents can give very different values."], "caution": "Some of these results are doubtful; see the notes after them.", "substrate": {"formula": "In4Se3", "space_group": "Pnnm", "lattice_lengths_A": [12.372, 15.444, 4.085], "face": "(010)", "cells_in_the_ending": 1, "outer_planes_before_relaxing": "InSe, In at 1.7 Å, Se at 2.6 Å", "on_the_relaxed_bare_face": "each element's outermost atom lies at a depth of 0.0 Å for Se and 0.4 Å for In", "hse06_gap_eV": 0.62, "r2scan_rvv10_gap_without_spin_orbit_coupling_eV": 0.45, "spin_orbit_coupling_included": true, "bare_ionisation_energy_eV": 4.86, "bare_electron_affinity_eV": 4.23}, "film": {"formula": "Pt", "space_group": "Fm-3m", "lattice_lengths_A": [3.935, 3.935, 3.935], "face": "(111)", "cells_in_the_ending": 1, "outer_planes_before_relaxing": "Pt, Pt at 2.3 Å", "note": "The lattice lengths are the unstrained crystal's, and the bare levels the strained film's.", "bare_work_function_eV": 5.84}, "fit": "15 cells of Pt(111) on 2 of In₄Se₃(010), with [10-1] along [001], in 101.1 Å² and 174 atoms; the film is strained by +2.7% and −2.1% in the plane and −0.2% along its normal", "values": {"electron_barrier_eV": 0.18, "hole_barrier_eV": 0.44, "work_of_separation_J_per_m2": 1.72, "shortest_distance_across_A": 2.37, "interface_dipole_eV": 1.43}, "standard_errors": {}, "definitions": {"electron_barrier_eV": "The substrate's conduction edge less the Fermi level.", "hole_barrier_eV": "The Fermi level less the substrate's valence edge.", "work_of_separation_J_per_m2": "The energy to part the interface into two relaxed slabs, with the film still strained.", "shortest_distance_across_A": "The shortest distance between an atom of the substrate and one of the film.", "interface_dipole_eV": "How far joining raises the film's levels against the substrate's, from where a common vacuum level puts them."}, "search": ["the learned potential PET-MAD, with D3's dispersion, relaxed 32 placings, and has a work of separation of 1.67 J/m² for this one", "In₄Se₃ ends, before relaxing and in one cell of its face, in InSe, In at 1.7 Å, Se at 2.6 Å"], "other_endings": [], "bonding": "shortest distance across 2.37 Å (Pt–Se, the film's atom first); contacts within 1.17 times their covalent radii and 0.7 Å of both atoms' shortest: Pt–Se 5.9 per nm² at 2.37–2.44 Å, Pt–In 11.9 per nm² at 2.57–2.78 Å", "structure": {"cell_A": [[-8.17, 0.0, 0.0], [-4.085, -12.372, 0.0], [0.0, 0.0, 51.2]], "symbols": "In Se In Se In In Se Se In In Se In Se In In Se In Se In In Se Se In In Se In Se In In Se In Se In In Se Se In In Se In Se In In Se In Se In In Se Se In In Se In Se In In Se In Se In In Se Se In In Se In Se In In Se In Se In In Se Se In In Se In Se In Pt Pt Pt Pt Pt Pt Pt Pt Pt Pt Pt Pt Pt Pt Pt Pt Pt Pt Pt Pt Pt Pt Pt Pt Pt Pt Pt Pt Pt Pt Pt Pt Pt Pt Pt Pt Pt Pt Pt Pt Pt Pt Pt Pt Pt Pt Pt Pt Pt Pt Pt Pt Pt Pt Pt Pt Pt Pt Pt Pt Pt Pt Pt Pt Pt Pt Pt Pt Pt Pt Pt Pt Pt Pt Pt Pt Pt Pt Pt Pt Pt Pt Pt Pt Pt Pt Pt Pt Pt Pt", "substrate_atoms": 84, "positions_from_the_learned_potential_A": [[-8.17, -1.36, 7.19], [-8.17, -4.22, 6.82], [-6.13, -4.48, 8.45], [-6.13, -1.93, 9.5], [-6.12, -5.86, 10.87], [-8.17, -1.94, 11.33], [-6.12, -10.63, 11.35], [-8.17, -4.49, 12.11], [-6.13, -8.22, 12.4], [-8.16, -11.85, 12.65], [-8.17, -8.05, 14.15], [-6.13, -4.88, 14.51], [-6.13, -1.93, 14.52], [-8.17, -10.59, 15.12], [-8.17, -1.78, 16.19], [-6.13, -10.44, 16.79], [-6.13, -7.49, 16.79], [-8.17, -4.32, 17.15], [-8.17, -0.32, 18.54], [-6.13, -4.2, 18.91], [-8.17, -7.91, 19.18], [-6.13, -1.72, 19.84], [-8.17, -10.38, 20.12], [-6.13, -6.5, 20.48], [-6.13, -10.51, 21.88], [-8.17, -1.3, 22.23], [-8.17, -4.26, 22.24], [-6.13, -7.97, 22.84], [-6.13, -4.41, 23.91], [-8.17, -8.11, 24.51], [-8.17, -11.07, 24.52], [-6.13, -1.87, 24.87], [-6.13, -5.62, 26.41], [-8.17, -2.03, 26.64], [-6.12, -10.77, 26.8], [-8.15, -4.42, 27.74], [-6.11, -8.21, 27.46], [-8.13, -12.04, 28.2], [-8.14, -8.16, 29.31], [-7.72, -11.31, 30.84], [-1.99, -1.73, 31.28], [-6.12, -7.09, 30.92], [-4.09, -1.36, 7.19], [-4.09, -4.22, 6.82], [-2.05, -4.48, 8.45], [-2.04, -1.93, 9.5], [-2.04, -5.86, 10.87], [-4.09, -1.94, 11.33], [-10.2, -10.63, 11.35], [-4.08, -4.49, 12.11], [-10.22, -8.22, 12.4], [-4.07, -11.85, 12.65], [-4.09, -8.05, 14.15], [-2.04, -4.88, 14.51], [-2.04, -1.93, 14.52], [-4.09, -10.59, 15.12], [-4.09, -1.78, 16.19], [-10.21, -10.44, 16.79], [-10.21, -7.49, 16.79], [-4.09, -4.32, 17.15], [-4.09, -0.32, 18.54], [-2.04, -4.2, 18.91], [-4.09, -7.91, 19.18], [-2.04, -1.72, 19.84], [-4.09, -10.38, 20.12], [-10.21, -6.5, 20.48], [-10.21, -10.51, 21.88], [-4.09, -1.3, 22.23], [-4.09, -4.26, 22.24], [-10.21, -7.97, 22.84], [-2.04, -4.41, 23.91], [-4.09, -8.11, 24.51], [-4.09, -11.07, 24.52], [-2.04, -1.87, 24.87], [-2.05, -5.53, 26.42], [-4.09, -2.02, 26.64], [-10.21, -10.71, 26.99], [-4.1, -4.41, 27.74], [-10.23, -8.08, 27.49], [-4.11, -12.06, 28.2], [-4.11, -8.2, 29.34], [-4.5, -11.22, 30.8], [-6.09, -2.28, 31.25], [-10.15, -9.1, 30.96], [-10.17, -6.32, 44.38], [-3.36, -7.15, 42.09], [-8.81, -5.52, 39.85], [-10.18, -6.36, 37.65], [-3.39, -7.21, 35.45], [-3.38, -5.64, 33.08], [-3.36, -8.79, 44.38], [-4.72, -9.63, 42.09], [-10.17, -7.99, 39.85], [-3.37, -8.86, 37.63], [-4.74, -9.72, 35.31], [-4.72, -8.02, 33.09], [-4.72, -11.27, 44.38], [-6.08, -12.1, 42.09], [-11.53, -10.47, 39.85], [-4.73, -11.33, 37.58], [-6.09, -12.17, 35.3], [-6.09, -10.46, 32.86], [-2.0, -1.37, 44.38], [-3.36, -2.2, 42.09], [-0.64, -0.57, 39.85], [-2.01, -1.41, 37.61], [-3.37, -2.25, 35.33], [-3.39, -0.65, 32.99], [-3.36, -3.85, 44.38], [-4.72, -4.68, 42.09], [-2.0, -3.04, 39.85], [-3.37, -3.88, 37.62], [-4.73, -4.7, 35.34], [-4.7, -3.19, 33.01], [-7.44, -6.32, 44.38], [-8.81, -7.15, 42.09], [-6.09, -5.52, 39.85], [-7.45, -6.35, 37.63], [-8.8, -7.21, 35.45], [-8.8, -5.64, 33.09], [-8.81, -8.79, 44.38], [-10.17, -9.63, 42.09], [-7.45, -7.99, 39.85], [-8.81, -8.86, 37.63], [-10.18, -9.72, 35.38], [-10.18, -7.92, 33.22], [-10.17, -11.27, 44.38], [-11.53, -12.1, 42.09], [-8.81, -10.47, 39.85], [-10.18, -11.34, 37.58], [-11.54, -12.17, 35.24], [-11.52, -10.41, 33.0], [-7.44, -1.37, 44.38], [-8.81, -2.2, 42.09], [-6.09, -0.57, 39.85], [-7.46, -1.4, 37.6], [-8.81, -2.25, 35.33], [-0.59, -0.62, 32.97], [-8.81, -3.85, 44.38], [-2.0, -4.68, 42.09], [-7.45, -3.04, 39.85], [-8.82, -3.87, 37.62], [-2.01, -4.71, 35.36], [-2.0, -3.35, 33.05], [-4.72, -6.32, 44.38], [-6.08, -7.15, 42.09], [-3.36, -5.52, 39.85], [-4.74, -6.35, 37.63], [-6.09, -7.2, 35.41], [-6.09, -5.57, 33.03], [-6.08, -8.79, 44.38], [-7.45, -9.63, 42.09], [-4.73, -7.99, 39.85], [-6.09, -8.87, 37.6], [-7.44, -9.72, 35.32], [-7.47, -8.02, 33.1], [-7.44, -11.27, 44.38], [-8.81, -12.1, 42.09], [-6.09, -10.47, 39.85], [-7.46, -11.33, 37.58], [-8.81, -12.18, 35.24], [-8.83, -10.42, 33.01], [-4.72, -1.37, 44.38], [-6.08, -2.2, 42.09], [-3.36, -0.57, 39.85], [-4.73, -1.4, 37.6], [-6.09, -2.22, 35.34], [-6.08, -0.54, 32.92], [-6.08, -3.85, 44.38], [-7.45, -4.68, 42.09], [-4.73, -3.04, 39.85], [-6.09, -3.87, 37.6], [-7.45, -4.69, 35.34], [-7.47, -3.18, 33.02]], "relaxed_positions_A": [[-8.17, -1.36, 7.19], [-8.17, -4.22, 6.82], [-6.13, -4.48, 8.45], [-6.13, -1.93, 9.5], [-6.12, -5.86, 10.87], [-8.17, -1.94, 11.33], [-6.12, -10.63, 11.35], [-8.17, -4.49, 12.11], [-6.13, -8.22, 12.4], [-8.16, -11.85, 12.65], [-8.17, -8.05, 14.15], [-6.13, -4.88, 14.51], [-6.13, -1.93, 14.52], [-8.17, -10.59, 15.12], [-8.17, -1.78, 16.19], [-6.13, -10.44, 16.79], [-6.13, -7.49, 16.79], [-8.17, -4.32, 17.15], [-8.17, -0.32, 18.54], [-6.13, -4.2, 18.91], [-8.17, -7.91, 19.18], [-6.13, -1.72, 19.84], [-8.17, -10.38, 20.12], [-6.13, -6.5, 20.48], [-6.13, -10.51, 21.88], [-8.17, -1.3, 22.23], [-8.17, -4.26, 22.24], [-6.13, -7.97, 22.84], [-6.13, -4.41, 23.91], [-8.17, -8.11, 24.51], [-8.17, -11.07, 24.52], [-6.13, -1.87, 24.87], [-6.13, -5.58, 26.42], [-8.16, -2.0, 26.63], [-6.12, -10.76, 26.8], [-8.16, -4.38, 27.77], [-6.11, -8.2, 27.4], [-8.14, -12.02, 28.2], [-8.12, -8.16, 29.29], [-7.73, -11.31, 30.86], [-2.01, -1.75, 31.36], [-6.1, -7.15, 30.95], [-4.09, -1.36, 7.19], [-4.09, -4.22, 6.82], [-2.05, -4.48, 8.45], [-2.04, -1.93, 9.5], [-2.04, -5.86, 10.87], [-4.09, -1.94, 11.33], [-10.2, -10.63, 11.35], [-4.08, -4.49, 12.11], [-10.22, -8.22, 12.4], [-4.07, -11.85, 12.65], [-4.09, -8.05, 14.15], [-2.04, -4.88, 14.51], [-2.04, -1.93, 14.52], [-4.09, -10.59, 15.12], [-4.09, -1.78, 16.19], [-10.21, -10.44, 16.79], [-10.21, -7.49, 16.79], [-4.09, -4.32, 17.15], [-4.09, -0.32, 18.54], [-2.04, -4.2, 18.91], [-4.09, -7.91, 19.18], [-2.04, -1.72, 19.84], [-4.09, -10.38, 20.12], [-10.21, -6.5, 20.48], [-10.21, -10.51, 21.88], [-4.09, -1.3, 22.23], [-4.09, -4.26, 22.24], [-10.21, -7.97, 22.84], [-2.04, -4.41, 23.91], [-4.09, -8.11, 24.51], [-4.09, -11.07, 24.52], [-2.04, -1.87, 24.87], [-2.05, -5.49, 26.44], [-4.1, -2.0, 26.64], [-10.21, -10.66, 27.01], [-4.11, -4.38, 27.77], [-10.22, -8.03, 27.49], [-4.11, -12.02, 28.19], [-4.13, -8.21, 29.31], [-4.47, -11.27, 30.84], [-6.1, -2.32, 31.27], [-10.16, -9.18, 30.95], [-10.17, -6.27, 44.38], [-3.37, -7.1, 42.1], [-8.82, -5.47, 39.86], [-10.18, -6.34, 37.65], [-3.38, -7.21, 35.46], [-3.38, -5.67, 33.11], [-3.36, -8.74, 44.38], [-4.73, -9.58, 42.1], [-10.18, -7.94, 39.86], [-3.37, -8.85, 37.63], [-4.74, -9.71, 35.35], [-4.72, -8.03, 33.13], [-4.72, -11.22, 44.38], [-6.09, -12.05, 42.1], [-11.54, -10.42, 39.86], [-4.72, -11.32, 37.59], [-6.09, -12.17, 35.33], [-6.09, -10.47, 32.91], [-2.0, -1.32, 44.38], [-3.37, -2.15, 42.1], [-0.64, -0.52, 39.86], [-2.01, -1.4, 37.61], [-3.37, -2.27, 35.33], [-3.41, -0.63, 33.01], [-3.36, -3.8, 44.38], [-4.73, -4.63, 42.1], [-2.01, -2.99, 39.86], [-3.37, -3.85, 37.62], [-4.73, -4.71, 35.37], [-4.72, -3.2, 33.04], [-7.45, -6.27, 44.38], [-8.81, -7.1, 42.1], [-6.09, -5.47, 39.86], [-7.45, -6.33, 37.65], [-8.8, -7.21, 35.46], [-8.8, -5.67, 33.11], [-8.81, -8.74, 44.38], [-10.17, -9.58, 42.1], [-7.45, -7.94, 39.86], [-8.82, -8.85, 37.63], [-10.17, -9.72, 35.39], [-10.17, -7.94, 33.2], [-10.17, -11.22, 44.38], [-11.54, -12.05, 42.1], [-8.82, -10.42, 39.86], [-10.18, -11.34, 37.58], [-11.55, -12.17, 35.25], [-11.51, -10.4, 33.04], [-7.45, -1.32, 44.38], [-8.81, -2.15, 42.1], [-6.09, -0.52, 39.86], [-7.46, -1.39, 37.59], [-8.82, -2.27, 35.33], [-0.59, -0.62, 33.0], [-8.81, -3.8, 44.38], [-2.0, -4.63, 42.1], [-7.45, -2.99, 39.86], [-8.82, -3.85, 37.62], [-2.01, -4.73, 35.39], [-2.01, -3.38, 33.08], [-4.72, -6.27, 44.38], [-6.09, -7.1, 42.1], [-3.37, -5.47, 39.86], [-4.74, -6.32, 37.65], [-6.09, -7.18, 35.44], [-6.09, -5.59, 33.05], [-6.09, -8.74, 44.38], [-7.45, -9.58, 42.1], [-4.73, -7.94, 39.86], [-6.09, -8.85, 37.62], [-7.44, -9.71, 35.35], [-7.45, -8.04, 33.12], [-7.45, -11.22, 44.38], [-8.81, -12.05, 42.1], [-6.09, -10.42, 39.86], [-7.46, -11.33, 37.59], [-8.81, -12.18, 35.25], [-8.83, -10.4, 33.06], [-4.72, -1.32, 44.38], [-6.09, -2.15, 42.1], [-3.37, -0.52, 39.86], [-4.73, -1.39, 37.59], [-6.09, -2.23, 35.33], [-6.09, -0.56, 32.9], [-6.09, -3.8, 44.38], [-7.45, -4.63, 42.1], [-4.73, -2.99, 39.86], [-6.09, -3.85, 37.61], [-7.45, -4.71, 35.37], [-7.47, -3.21, 33.04]], "largest_force_eV_per_A": 0.017}, "notes_on_the_results": {"warnings": ["The joined cell has rearranged, moving an atom of Se in In₄Se₃ by 4.4 Å, and another search could end elsewhere.", "The crystals have begun to react or mix, and the values include that. These atoms have lost at least half of their shortest bonds to their own crystal, and are bonded to the other: 1 Se of In₄Se₃ (from In to Pt)."]}, "run_times": ["structure search with the learned potential PET-MAD and D3 (174 atoms): 529 s on 16 vCPUs (AMD EPYC).", "r²SCAN+rVV10 potentials and edges of a bulk crystal in our DFT code (28 atoms): 11 s on 16 vCPUs (AMD EPYC).", "HSE06 band edges of a bulk crystal in our DFT code (28 atoms): 13 s on 60 vCPUs (AMD EPYC).", "r²SCAN+rVV10 relaxation of a slab in our DFT code, 3 runs (84 to 174 atoms): 93 to 784 s each on 16 vCPUs (AMD EPYC).", "r²SCAN+rVV10 single point of a slab in our DFT code (174 atoms): 700 s on 60 vCPUs (Intel Xeon).", "r²SCAN+rVV10 single point of a slab in our DFT code, 2 runs (84 to 90 atoms): 106 to 240 s each on 16 vCPUs (AMD EPYC, Intel Xeon)."]}